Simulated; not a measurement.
{"material": "P6₃/mmc Ti₂AlN(0001) on Pnna GeAsSe(001)", "family": "metals on semiconductors and insulators", "design": {"substrate": "GeAsSe", "film": "Ti2AlN", "fit": 1}, "method": "One abrupt interface between two stoichiometric slabs in vacuum, at 0 K, with the film strained to the substrate. Indices are on the axes of each space group's standard setting. Each crystal was relaxed beforehand in r²SCAN+rVV10 in VASP. The learned potential PET-MAD ranked its faces and endings, and with D3 chose the arrangement, and but for magnetic metals and some other magnets set the film's thinning and inner displacements and each slab's far face, which DFT holds as they are. r²SCAN+rVV10 in our DFT code (PAW, 480 eV, dipole correction) relaxed up to 6 Å on each side of the interface, and the same atoms of each slab alone, for up to three pairs of endings. The values are those of the pair with the highest work of separation less the cost of its two cuts, which is the potential's less what the bare slabs gain in DFT. Band edges are those of the unstrained bulk crystals in HSE06, plus any spin–orbit shift from r²SCAN in VASP, lined up by the atoms' potentials in each slab's middle, and followed to the interface along any field there.", "check_against_measurements": {"summary": "The barriers were compared with published measurements on 249 pairs, whatever face was measured and with a pair's two barriers related by its measured gap, and were 0.45 eV off for electrons and 0.53 for holes (root mean square), with the largest misses on wide gaps. Their differences between two substrates under one metal beat predicting none, though for electrons only narrowly without the gaps of over 5 eV, but those between two metals on one substrate didn't: they were 0.44 eV off against 0.38, though 70% of those measured at 0.2 eV or more had the right sign. The works were compared with those of 62 pairs, mostly from liquid drops on ceramics or glass and then raised by 28% (the median by which the solid metals' calculated surface energies exceed their liquids' measured surface tensions), and were 0.76 J/m² too high on average, most of all on nitrides, SiC and diamond, and their differences were worse than predicting none (1.04 against 0.54 J/m²). The dipole is unchecked. Where two metals' barriers were calculated to differ by 0.65 eV or more, the measured difference was typically a third of that, so a ranking of metals is the calculation's, and may not hold in real contacts. The 25 electron barriers that were calculated at 0.6 eV or less, with 1.5 eV or more for holes, were 0.5 eV too low on average. About a fifth of the library was added after this comparison: most of its magnets, ordered alloys and semimetals, every crystal of over 24 atoms, and those with Pr, Nd or a noble gas. Eleven electron barriers with those metals, seven of them Cr's, were then 0.77 eV off, or 0.43 without Cr on BN, which was 2.2 eV too low. Three more were stopped unfinished.", "properties": {"electron barrier": {"bar": "missed, with an error in a change of substrate of 0.63 eV, against a bar of 0.40 and 1.31 for predicting no change", "least_change_taken_as_resolved": "0.65 eV"}, "hole barrier": {"bar": "missed, with an error in a change of substrate of 0.80 eV, against a bar of 0.40 and 1.71 for predicting no change", "least_change_taken_as_resolved": "0.8 eV"}}, "failed": {"a barrier's change between two metals on one substrate": "an error of 0.44 eV, against a bar of 0.40 and 0.38 for predicting no change", "work of separation": "an error in a change of 1.04 J/m², against a bar of 0.45 and 0.54 for predicting no change"}}, "known_limit": "Against measurements of liquid metals on crystals with a gap, this method's works of separation did worse than predicting no change. They are those of ideal, clean faces, and can be many times the measured ones, above all on diamond, SiC and nitrides.", "warnings": ["Nothing tests how far the two crystals would react in time, or whether this interface could be grown. Other faces, endings or oxygen contents can give very different values."], "substrate": {"formula": "GeAsSe", "space_group": "Pnna", "lattice_lengths_A": [5.091, 10.189, 11.843], "face": "(001)", "cells_in_the_ending": 1, "outer_planes_before_relaxing": "As₂Se₂, Ge₃ at 1.6 Å, Ge at 1.8 Å", "on_the_relaxed_bare_face": "each element's outermost atom lies at a depth of 0.0 Å for Se, 0.3 Å for As and 1.5 Å for Ge", "hse06_gap_eV": 2.28, "r2scan_rvv10_gap_without_spin_orbit_coupling_eV": 1.83, "spin_orbit_coupling_included": true, "bare_ionisation_energy_eV": 6.04, "bare_electron_affinity_eV": 3.76}, "film": {"formula": "Ti2AlN", "space_group": "P6_3/mmc", "lattice_lengths_A": [2.975, 2.975, 13.605], "face": "(0001)", "cells_in_the_ending": 1, "outer_planes_before_relaxing": "Ti, N at 1.2 Å, Ti at 2.3 Å", "on_the_relaxed_bare_face": "each element's outermost atom lies at a depth of 0.0 Å for Ti, 1.2 Å for N and 4.6 Å for Al", "note": "The lattice lengths are the unstrained crystal's, and the bare levels the strained film's.", "bare_work_function_eV": 4.89}, "fit": "14 cells of Ti₂AlN(0001) on 2 of GeAsSe(001), with [1-100] along [100], in 103.7 Å² and 208 atoms; the film is strained by −1.2% and −2.1% in the plane and +1.1% along its normal", "values": {"electron_barrier_eV": 1.18, "hole_barrier_eV": 1.1, "work_of_separation_J_per_m2": 2.5, "shortest_distance_across_A": 2.43, "interface_dipole_eV": -0.05}, "standard_errors": {}, "definitions": {"electron_barrier_eV": "The substrate's conduction edge less the Fermi level.", "hole_barrier_eV": "The Fermi level less the substrate's valence edge.", "work_of_separation_J_per_m2": "The energy to part the interface into two relaxed slabs, with the film still strained.", "shortest_distance_across_A": "The shortest distance between an atom of the substrate and one of the film.", "interface_dipole_eV": "How far joining raises the film's levels against the substrate's, from where a common vacuum level puts them."}, "search": ["the learned potential PET-MAD, with D3's dispersion, relaxed 32 placings of 2 pairs of endings, and has a work of separation of 2.94 J/m² for this one", "GeAsSe ends, before relaxing and in one cell of its face, in As₂Se₂, Ge₃ at 1.6 Å, Ge at 1.8 Å", "Ti₂AlN ends, before relaxing and in one cell of its face, in Ti, N at 1.2 Å, Ti at 2.3 Å"], "other_endings": [], "bonding": "shortest distance across 2.43 Å (Ti–Se, the film's atom first); contacts within 1.17 times their covalent radii and 0.7 Å of both atoms' shortest: Ti–Se 11.6 per nm² at 2.43–2.74 Å, Ti–As 11.6 per nm² at 2.45–3.16 Å", "structure": {"cell_A": [[5.091, 0.0, 0.0], [0.0, 20.378, 0.0], [0.0, 0.0, 48.0]], "symbols": "Se Se As As Ge Ge Ge Ge As As Se Se Se Se As As Ge Ge Ge Ge As As Se Se Se Se As As Ge Ge Ge Ge As As Se Se Se Se As As Ge Ge Ge Ge As As Se Se Se Se As As Ge Ge Ge Ge As As Se Se Se Se As As Ge Ge Ge Ge As As Se Se Se Se As As Ge Ge Ge Ge As As Se Se Se Se As As Ge Ge Ge Ge As As Se Se Al Ti N Ti Al Ti N Ti Al Ti N Ti Al Ti N Ti Al Ti N Ti Al Ti N Ti Al Ti N Ti Al Ti N Ti Al Ti N Ti Al Ti N Ti Al Ti N Ti Al Ti N Ti Al Ti N Ti Al Ti N Ti Al Ti N Ti Al Ti N Ti Al Ti N Ti Al Ti N Ti Al Ti N Ti Al Ti N Ti Al Ti N Ti Al Ti N Ti Al Ti N Ti Al Ti N Ti Al Ti N Ti Al Ti N Ti Al Ti N Ti Al Ti N Ti", "substrate_atoms": 96, "positions_from_the_learned_potential_A": [[4.74, 1.58, 6.66], [2.9, 8.61, 6.66], [0.4, 5.96, 6.93], [2.15, 4.23, 6.94], [3.82, 20.38, 8.14], [1.52, 7.64, 8.34], [1.03, 2.56, 8.33], [3.82, 5.1, 8.54], [0.41, 9.31, 9.74], [2.15, 0.88, 9.73], [4.72, 3.49, 10.01], [2.92, 6.7, 10.01], [0.36, 6.69, 12.64], [2.18, 3.5, 12.64], [4.69, 0.87, 12.87], [2.95, 9.32, 12.87], [1.27, 5.09, 14.12], [3.6, 2.55, 14.3], [4.04, 7.64, 14.3], [1.27, 0.0, 14.47], [4.69, 4.22, 15.72], [2.95, 5.97, 15.72], [0.36, 8.6, 15.96], [2.18, 1.59, 15.96], [4.73, 1.59, 18.56], [2.91, 8.6, 18.56], [0.4, 5.97, 18.79], [2.15, 4.22, 18.79], [3.82, 0.0, 20.04], [1.5, 7.64, 20.22], [1.05, 2.55, 20.22], [3.82, 5.09, 20.4], [0.4, 9.32, 21.65], [2.15, 0.87, 21.65], [4.73, 3.5, 21.88], [2.91, 6.69, 21.88], [0.28, 6.53, 24.7], [1.95, 3.38, 24.75], [4.56, 0.75, 24.34], [2.92, 9.19, 24.51], [1.5, 5.2, 26.26], [4.12, 2.79, 25.74], [4.09, 7.85, 26.18], [1.31, 0.6, 25.99], [0.11, 4.39, 28.07], [2.86, 6.57, 27.87], [0.53, 9.09, 27.89], [3.16, 1.67, 28.02], [4.74, 11.77, 6.66], [2.9, 18.8, 6.66], [0.4, 16.15, 6.93], [2.15, 14.42, 6.94], [3.82, 10.19, 8.14], [1.52, 17.83, 8.34], [1.03, 12.75, 8.33], [3.82, 15.28, 8.54], [0.41, 19.5, 9.74], [2.15, 11.07, 9.73], [4.72, 13.68, 10.01], [2.92, 16.89, 10.01], [0.36, 16.88, 12.64], [2.18, 13.69, 12.64], [4.69, 11.06, 12.87], [2.95, 19.51, 12.87], [1.27, 15.28, 14.12], [3.6, 12.74, 14.3], [4.04, 17.83, 14.3], [1.27, 10.19, 14.47], [4.69, 14.41, 15.72], [2.95, 16.16, 15.72], [0.36, 18.79, 15.96], [2.18, 11.78, 15.96], [4.73, 11.78, 18.56], [2.91, 18.79, 18.56], [0.4, 16.16, 18.79], [2.15, 14.41, 18.79], [3.82, 10.19, 20.04], [1.5, 17.83, 20.22], [1.05, 12.74, 20.22], [3.82, 15.28, 20.4], [0.4, 19.51, 21.65], [2.15, 11.06, 21.65], [4.73, 13.69, 21.88], [2.91, 16.88, 21.88], [0.37, 16.93, 24.86], [2.45, 13.97, 24.63], [4.61, 11.03, 24.4], [2.83, 19.46, 24.73], [1.46, 15.36, 26.26], [3.94, 12.76, 26.05], [3.98, 18.02, 26.37], [1.41, 10.55, 25.87], [0.18, 14.05, 27.85], [2.96, 16.41, 27.93], [0.27, 19.43, 27.97], [2.71, 11.86, 28.1], [5.07, 19.24, 41.34], [4.21, 0.32, 39.1], [3.36, 19.25, 37.92], [5.06, 19.25, 36.74], [4.2, 0.33, 34.52], [5.05, 19.25, 32.29], [3.38, 19.25, 31.14], [4.21, 0.33, 29.9], [5.07, 1.78, 41.34], [4.21, 3.24, 39.1], [3.36, 1.78, 37.92], [5.06, 1.78, 36.74], [4.2, 3.24, 34.52], [5.06, 1.77, 32.3], [3.34, 1.77, 31.16], [4.21, 3.17, 29.95], [2.53, 0.32, 41.34], [1.67, 1.78, 39.1], [0.82, 0.33, 37.92], [2.51, 0.33, 36.74], [1.66, 1.78, 34.52], [2.51, 0.32, 32.3], [0.82, 0.31, 31.12], [1.65, 1.8, 29.96], [5.07, 4.69, 41.34], [4.21, 6.15, 39.1], [3.36, 4.69, 37.92], [5.06, 4.69, 36.74], [4.2, 6.15, 34.52], [5.06, 4.69, 32.3], [3.4, 4.68, 31.12], [4.23, 6.09, 29.92], [2.53, 3.23, 41.34], [1.67, 4.69, 39.1], [0.82, 3.24, 37.92], [2.51, 3.24, 36.74], [1.66, 4.7, 34.52], [2.52, 3.24, 32.31], [0.81, 3.24, 31.15], [1.68, 4.7, 30.01], [5.07, 7.6, 41.34], [4.21, 9.06, 39.1], [3.36, 7.6, 37.92], [5.06, 7.6, 36.74], [4.2, 9.06, 34.52], [5.06, 7.6, 32.27], [3.36, 7.59, 31.1], [4.19, 9.05, 29.94], [2.53, 6.14, 41.34], [1.67, 7.6, 39.1], [0.82, 6.15, 37.92], [2.51, 6.15, 36.74], [1.66, 7.61, 34.52], [2.52, 6.16, 32.28], [0.84, 6.15, 31.1], [1.66, 7.64, 29.84], [5.07, 10.51, 41.34], [4.21, 11.97, 39.1], [3.36, 10.52, 37.92], [5.06, 10.52, 36.74], [4.2, 11.97, 34.52], [5.06, 10.51, 32.29], [3.36, 10.52, 31.12], [4.23, 11.99, 30.01], [2.53, 9.05, 41.34], [1.67, 10.51, 39.1], [0.82, 9.06, 37.92], [2.51, 9.06, 36.74], [1.66, 10.52, 34.52], [2.51, 9.05, 32.28], [0.79, 9.05, 31.13], [1.67, 10.49, 29.95], [5.07, 13.42, 41.34], [4.21, 14.88, 39.1], [3.36, 13.43, 37.92], [5.06, 13.43, 36.74], [4.2, 14.88, 34.52], [5.06, 13.44, 32.29], [3.37, 13.44, 31.1], [4.19, 14.94, 29.9], [2.53, 11.97, 41.34], [1.67, 13.42, 39.1], [0.82, 11.97, 37.92], [2.51, 11.97, 36.74], [1.66, 13.43, 34.52], [2.51, 11.97, 32.29], [0.84, 11.98, 31.13], [1.66, 13.41, 29.88], [5.07, 16.33, 41.34], [4.21, 17.79, 39.1], [3.36, 16.34, 37.92], [5.06, 16.34, 36.74], [4.2, 17.8, 34.52], [5.04, 16.34, 32.3], [3.34, 16.35, 31.15], [4.2, 17.8, 29.93], [2.53, 14.88, 41.34], [1.67, 16.34, 39.1], [0.82, 14.88, 37.92], [2.51, 14.88, 36.74], [1.66, 16.34, 34.52], [2.51, 14.87, 32.29], [0.8, 14.87, 31.14], [1.63, 16.32, 30.01], [2.53, 17.79, 41.34], [1.67, 19.25, 39.1], [0.82, 17.79, 37.92], [2.51, 17.79, 36.74], [1.66, 19.25, 34.52], [2.51, 17.8, 32.31], [0.81, 17.8, 31.13], [1.68, 19.23, 30.0]], "relaxed_positions_A": [[4.74, 1.58, 6.66], [2.9, 8.61, 6.66], [0.4, 5.96, 6.93], [2.15, 4.23, 6.94], [3.82, 20.38, 8.14], [1.52, 7.64, 8.34], [1.03, 2.56, 8.33], [3.82, 5.1, 8.54], [0.41, 9.31, 9.74], [2.15, 0.88, 9.73], [4.72, 3.49, 10.01], [2.92, 6.7, 10.01], [0.36, 6.69, 12.64], [2.18, 3.5, 12.64], [4.69, 0.87, 12.87], [2.95, 9.32, 12.87], [1.27, 5.09, 14.12], [3.6, 2.55, 14.3], [4.04, 7.64, 14.3], [1.27, 0.0, 14.47], [4.69, 4.22, 15.72], [2.95, 5.97, 15.72], [0.36, 8.6, 15.96], [2.18, 1.59, 15.96], [4.73, 1.59, 18.56], [2.91, 8.6, 18.56], [0.4, 5.97, 18.79], [2.15, 4.22, 18.79], [3.82, 0.0, 20.04], [1.5, 7.64, 20.22], [1.05, 2.55, 20.22], [3.82, 5.09, 20.4], [0.4, 9.32, 21.65], [2.15, 0.87, 21.65], [4.73, 3.5, 21.88], [2.91, 6.69, 21.88], [0.22, 6.41, 24.7], [1.89, 3.17, 24.79], [4.59, 0.78, 24.21], [2.83, 9.11, 24.44], [1.61, 5.17, 26.3], [4.12, 2.74, 25.71], [4.11, 7.87, 26.11], [1.32, 0.65, 25.9], [0.06, 4.47, 28.08], [2.94, 6.74, 27.95], [0.54, 9.13, 27.91], [3.19, 1.67, 28.05], [4.74, 11.77, 6.66], [2.9, 18.8, 6.66], [0.4, 16.15, 6.93], [2.15, 14.42, 6.94], [3.82, 10.19, 8.14], [1.52, 17.83, 8.34], [1.03, 12.75, 8.33], [3.82, 15.28, 8.54], [0.41, 19.5, 9.74], [2.15, 11.07, 9.73], [4.72, 13.68, 10.01], [2.92, 16.89, 10.01], [0.36, 16.88, 12.64], [2.18, 13.69, 12.64], [4.69, 11.06, 12.87], [2.95, 19.51, 12.87], [1.27, 15.28, 14.12], [3.6, 12.74, 14.3], [4.04, 17.83, 14.3], [1.27, 10.19, 14.47], [4.69, 14.41, 15.72], [2.95, 16.16, 15.72], [0.36, 18.79, 15.96], [2.18, 11.78, 15.96], [4.73, 11.78, 18.56], [2.91, 18.79, 18.56], [0.4, 16.16, 18.79], [2.15, 14.41, 18.79], [3.82, 10.19, 20.04], [1.5, 17.83, 20.22], [1.05, 12.74, 20.22], [3.82, 15.28, 20.4], [0.4, 19.51, 21.65], [2.15, 11.06, 21.65], [4.73, 13.69, 21.88], [2.91, 16.88, 21.88], [0.41, 16.97, 24.86], [2.38, 13.93, 24.64], [4.52, 10.93, 24.3], [2.85, 19.51, 24.61], [1.47, 15.39, 26.3], [3.96, 12.71, 26.0], [3.94, 18.06, 26.3], [1.36, 10.57, 25.82], [0.2, 14.04, 27.91], [3.05, 16.41, 27.97], [0.24, 19.37, 28.02], [2.7, 11.86, 28.12], [5.08, 19.25, 41.41], [4.22, 0.34, 39.17], [3.37, 19.26, 37.99], [5.06, 19.26, 36.81], [4.21, 0.34, 34.59], [5.06, 19.26, 32.32], [3.38, 19.26, 31.14], [4.24, 0.35, 29.95], [5.08, 1.79, 41.41], [4.22, 3.25, 39.17], [3.37, 1.79, 37.99], [5.06, 1.79, 36.81], [4.21, 3.25, 34.59], [5.06, 1.79, 32.34], [3.34, 1.79, 31.19], [4.23, 3.2, 29.97], [2.53, 0.33, 41.41], [1.67, 1.79, 39.17], [0.82, 0.34, 37.99], [2.52, 0.34, 36.81], [1.66, 1.8, 34.59], [2.52, 0.33, 32.34], [0.84, 0.33, 31.16], [1.68, 1.82, 29.99], [5.08, 4.7, 41.41], [4.22, 6.16, 39.17], [3.37, 4.7, 37.99], [5.06, 4.7, 36.81], [4.21, 6.16, 34.59], [5.06, 4.7, 32.33], [3.39, 4.7, 31.15], [4.22, 6.13, 29.98], [2.53, 3.24, 41.41], [1.67, 4.7, 39.17], [0.82, 3.25, 37.99], [2.52, 3.25, 36.81], [1.66, 4.71, 34.59], [2.53, 3.26, 32.36], [0.83, 3.26, 31.18], [1.66, 4.71, 30.01], [5.08, 7.61, 41.41], [4.22, 9.07, 39.17], [3.37, 7.61, 37.99], [5.06, 7.62, 36.81], [4.21, 9.07, 34.59], [5.07, 7.61, 32.32], [3.36, 7.61, 31.16], [4.2, 9.03, 29.95], [2.53, 6.15, 41.41], [1.67, 7.61, 39.17], [0.82, 6.16, 37.99], [2.52, 6.16, 36.81], [1.66, 7.62, 34.59], [2.52, 6.17, 32.33], [0.84, 6.16, 31.13], [1.68, 7.65, 29.9], [5.08, 10.52, 41.41], [4.22, 11.98, 39.17], [3.37, 10.53, 37.99], [5.06, 10.53, 36.81], [4.21, 11.98, 34.59], [5.06, 10.53, 32.33], [3.37, 10.53, 31.14], [4.22, 12.01, 30.01], [2.53, 9.07, 41.41], [1.67, 10.52, 39.17], [0.82, 9.07, 37.99], [2.52, 9.07, 36.81], [1.66, 10.53, 34.59], [2.52, 9.07, 32.32], [0.8, 9.07, 31.15], [1.67, 10.5, 29.98], [5.08, 13.43, 41.41], [4.22, 14.89, 39.17], [3.37, 13.44, 37.99], [5.06, 13.44, 36.81], [4.21, 14.89, 34.59], [5.07, 13.44, 32.33], [3.38, 13.44, 31.13], [4.22, 14.95, 29.95], [2.53, 11.98, 41.41], [1.67, 13.44, 39.17], [0.82, 11.98, 37.99], [2.52, 11.98, 36.81], [1.66, 13.44, 34.59], [2.52, 11.99, 32.32], [0.85, 11.98, 31.13], [1.66, 13.44, 29.93], [5.08, 16.34, 41.41], [4.22, 17.8, 39.17], [3.37, 16.35, 37.99], [5.06, 16.35, 36.81], [4.21, 17.81, 34.59], [5.06, 16.36, 32.34], [3.34, 16.36, 31.18], [4.21, 17.79, 29.96], [2.53, 14.89, 41.41], [1.67, 16.35, 39.17], [0.82, 14.89, 37.99], [2.52, 14.89, 36.81], [1.66, 16.35, 34.59], [2.52, 14.89, 32.34], [0.81, 14.88, 31.18], [1.64, 16.32, 30.02], [2.53, 17.8, 41.41], [1.67, 19.26, 39.17], [0.82, 17.8, 37.99], [2.52, 17.8, 36.81], [1.66, 19.26, 34.59], [2.52, 17.81, 32.35], [0.82, 17.82, 31.16], [1.67, 19.24, 30.01]], "largest_force_eV_per_A": 0.07}, "run_times": ["structure search with the learned potential PET-MAD and D3 (208 atoms): 437 s on 16 vCPUs (AMD EPYC).", "r²SCAN+rVV10 potentials and edges of a bulk crystal in our DFT code (24 atoms): 32 s on 16 vCPUs (Intel Xeon).", "HSE06 band edges of a bulk crystal in our DFT code (24 atoms): 33 s on 60 vCPUs (Intel Xeon).", "r²SCAN+rVV10 relaxation of a slab in our DFT code, 3 runs (96 to 208 atoms): 120 to 1,141 s each on 16 vCPUs (AMD EPYC, Intel Xeon).", "r²SCAN+rVV10 single point of a slab in our DFT code (208 atoms): 262 s on 60 vCPUs (AMD EPYC).", "r²SCAN+rVV10 single point of a slab in our DFT code, 2 runs (96 to 112 atoms): 95 to 191 s each on 16 vCPUs (AMD EPYC, Intel Xeon)."]}